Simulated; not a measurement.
{"material": "P-3m1 Ta₂C(0001) on Fm-3m Rb₂S(111)", "family": "metals on semiconductors and insulators", "design": {"substrate": "Rb2S", "film": "Ta2C", "fit": 1}, "method": "One abrupt interface between two stoichiometric slabs in vacuum, at 0 K, with the film strained to the substrate. Indices are on the axes of each space group's standard setting. Each crystal was relaxed beforehand in r²SCAN+rVV10 in VASP. The learned potential PET-MAD ranked its faces and endings, and with D3 chose the arrangement, and but for magnetic metals and some other magnets set the film's thinning and inner displacements and each slab's far face, which DFT holds as they are. r²SCAN+rVV10 in our DFT code (PAW, 480 eV, dipole correction) relaxed up to 6 Å on each side of the interface, and the same atoms of each slab alone, for up to three pairs of endings. The values are those of the pair with the highest work of separation less the cost of its two cuts, which is the potential's less what the bare slabs gain in DFT. Band edges are those of the unstrained bulk crystals in HSE06, plus any spin–orbit shift from r²SCAN in VASP, lined up by the atoms' potentials in each slab's middle, and followed to the interface along any field there.", "check_against_measurements": {"summary": "The barriers were compared with published measurements on 249 pairs, whatever face was measured and with a pair's two barriers related by its measured gap, and were 0.45 eV off for electrons and 0.53 for holes (root mean square), with the largest misses on wide gaps. Their differences between two substrates under one metal beat predicting none, though for electrons only narrowly without the gaps of over 5 eV, but those between two metals on one substrate didn't: they were 0.44 eV off against 0.38, though 70% of those measured at 0.2 eV or more had the right sign. The works were compared with those of 62 pairs, mostly from liquid drops on ceramics or glass and then raised by 28% (the median by which the solid metals' calculated surface energies exceed their liquids' measured surface tensions), and were 0.76 J/m² too high on average, most of all on nitrides, SiC and diamond, and their differences were worse than predicting none (1.04 against 0.54 J/m²). The dipole is unchecked. Where two metals' barriers were calculated to differ by 0.65 eV or more, the measured difference was typically a third of that, so a ranking of metals is the calculation's, and may not hold in real contacts. The 25 electron barriers that were calculated at 0.6 eV or less, with 1.5 eV or more for holes, were 0.5 eV too low on average. About a fifth of the library was added after this comparison: most of its magnets, ordered alloys and semimetals, every crystal of over 24 atoms, and those with Pr, Nd or a noble gas. Eleven electron barriers with those metals, seven of them Cr's, were then 0.77 eV off, or 0.43 without Cr on BN, which was 2.2 eV too low. Three more were stopped unfinished.", "properties": {"electron barrier": {"bar": "missed, with an error in a change of substrate of 0.63 eV, against a bar of 0.40 and 1.31 for predicting no change", "least_change_taken_as_resolved": "0.65 eV"}, "hole barrier": {"bar": "missed, with an error in a change of substrate of 0.80 eV, against a bar of 0.40 and 1.71 for predicting no change", "least_change_taken_as_resolved": "0.8 eV"}}, "failed": {"a barrier's change between two metals on one substrate": "an error of 0.44 eV, against a bar of 0.40 and 0.38 for predicting no change", "work of separation": "an error in a change of 1.04 J/m², against a bar of 0.45 and 0.54 for predicting no change"}}, "known_limit": "Against measurements of liquid metals on crystals with a gap, this method's works of separation did worse than predicting no change. They are those of ideal, clean faces, and can be many times the measured ones, above all on diamond, SiC and nitrides. Our DFT code often warns that a k-mesh, which is shifted off Γ, lacks the crystal's symmetry. For 107 bulk crystals with that warning, the HSE06 gaps were within 0.1 eV of VASP's. Its effect on the slabs is untested.", "warnings": ["Nothing tests how far the two crystals would react in time, or whether this interface could be grown. Other faces, endings or oxygen contents can give very different values."], "substrate": {"formula": "Rb2S", "space_group": "Fm-3m", "lattice_lengths_A": [7.717, 7.717, 7.717], "face": "(111)", "cells_in_the_ending": 1, "outer_planes_before_relaxing": "Rb, S at 1.1 Å, Rb at 2.2 Å", "on_the_relaxed_bare_face": "each element's outermost atom lies at a depth of 0.0 Å for Rb and 1.2 Å for S", "hse06_gap_eV": 2.96, "r2scan_rvv10_gap_without_spin_orbit_coupling_eV": 2.27, "spin_orbit_coupling_included": true, "bare_ionisation_energy_eV": 3.39, "bare_electron_affinity_eV": 0.43}, "film": {"formula": "Ta2C", "space_group": "P-3m1", "lattice_lengths_A": [3.103, 3.103, 4.935], "face": "(0001)", "cells_in_the_ending": 1, "outer_planes_before_relaxing": "Ta, C at 1.3 Å, Ta at 2.5 Å", "on_the_relaxed_bare_face": "each element's outermost atom lies at a depth of 0.0 Å for Ta and 1.2 Å for C", "note": "The lattice lengths are the unstrained crystal's, and the bare levels the strained film's.", "bare_work_function_eV": 5.05}, "fit": "3 cells of Ta₂C(0001) on 1 of Rb₂S(111), with [01-10] along [10-1], in 25.8 Å² and 42 atoms; the film is strained by +1.5% and +1.5% in the plane and −0.9% along its normal", "values": {"electron_barrier_eV": 2.45, "hole_barrier_eV": 0.51, "work_of_separation_J_per_m2": 0.35, "shortest_distance_across_A": 3.88, "interface_dipole_eV": 2.16}, "standard_errors": {}, "definitions": {"electron_barrier_eV": "The substrate's conduction edge less the Fermi level.", "hole_barrier_eV": "The Fermi level less the substrate's valence edge.", "work_of_separation_J_per_m2": "The energy to part the interface into two relaxed slabs, with the film still strained.", "shortest_distance_across_A": "The shortest distance between an atom of the substrate and one of the film.", "interface_dipole_eV": "How far joining raises the film's levels against the substrate's, from where a common vacuum level puts them."}, "search": ["the learned potential PET-MAD, with D3's dispersion, relaxed 32 placings, and has a work of separation of 0.51 J/m² for this one", "Rb₂S ends, before relaxing and in one cell of its face, in Rb, S at 1.1 Å, Rb at 2.2 Å", "Ta₂C ends, before relaxing and in one cell of its face, in Ta, C at 1.3 Å, Ta at 2.5 Å"], "other_endings": [], "bonding": "shortest distance across 3.88 Å (Ta–Rb, the film's atom first); contacts within 1.17 times their covalent radii and 0.7 Å of both atoms' shortest: Ta–Rb 11.6 per nm² at 3.88–4.24 Å", "structure": {"cell_A": [[5.457, 0.0, 0.0], [-2.728, 4.726, 0.0], [0.0, 0.0, 50.4]], "symbols": "Rb S Rb Rb S Rb Rb S Rb Rb S Rb Rb S Rb Ta C Ta Ta C Ta Ta C Ta Ta C Ta Ta C Ta Ta C Ta Ta C Ta Ta C Ta Ta C Ta", "substrate_atoms": 15, "positions_from_the_learned_potential_A": [[2.73, 1.58, 7.18], [0.0, 3.16, 8.35], [0.0, 0.0, 9.51], [0.0, 3.15, 11.73], [0.0, 0.0, 12.84], [2.73, 1.58, 13.96], [0.0, 0.0, 16.19], [2.73, 1.58, 17.3], [0.0, 3.15, 18.41], [2.73, 1.58, 20.64], [0.0, 3.15, 21.75], [0.01, 0.0, 22.91], [0.06, 3.22, 25.18], [0.06, 0.07, 26.17], [2.78, 1.64, 27.41], [2.57, 4.33, 43.22], [-1.07, 4.33, 41.98], [3.48, 2.75, 40.77], [2.57, 4.33, 38.35], [-1.07, 4.33, 37.12], [3.48, 2.75, 35.89], [2.56, 4.32, 33.47], [-1.07, 4.32, 32.26], [3.47, 2.74, 31.08], [2.57, 1.18, 43.22], [4.39, 1.18, 41.98], [0.75, 4.33, 40.77], [2.57, 1.18, 38.35], [4.39, 1.18, 37.12], [0.75, 4.33, 35.89], [2.56, 1.16, 33.48], [4.38, 1.16, 32.26], [0.74, 4.32, 31.06], [-0.16, 2.75, 43.22], [1.66, 2.76, 41.98], [0.75, 1.18, 40.77], [-0.16, 2.75, 38.35], [1.66, 2.75, 37.12], [0.75, 1.18, 35.89], [-0.17, 2.74, 33.48], [1.65, 2.74, 32.26], [0.75, 1.17, 31.06]], "relaxed_positions_A": [[2.73, 1.58, 7.18], [0.0, 3.16, 8.35], [0.0, 0.0, 9.51], [0.0, 3.15, 11.73], [0.0, 0.0, 12.84], [2.73, 1.58, 13.96], [0.0, 0.0, 16.19], [2.73, 1.58, 17.3], [0.0, 3.15, 18.41], [2.73, 1.58, 20.64], [0.0, 3.15, 21.75], [0.01, 0.01, 22.87], [0.04, 3.2, 25.15], [0.04, 0.06, 26.16], [2.77, 1.63, 27.4], [2.56, 4.31, 43.25], [-1.08, 4.31, 42.01], [3.47, 2.73, 40.8], [2.56, 4.31, 38.39], [-1.08, 4.31, 37.16], [3.46, 2.73, 35.92], [2.56, 4.31, 33.48], [-1.08, 4.31, 32.24], [3.47, 2.74, 31.06], [2.56, 1.16, 43.25], [4.38, 1.16, 42.01], [0.74, 4.31, 40.8], [2.56, 1.16, 38.39], [4.37, 1.16, 37.16], [0.74, 4.31, 35.92], [2.56, 1.16, 33.47], [4.38, 1.16, 32.24], [0.74, 4.31, 31.04], [-0.17, 2.73, 43.25], [1.65, 2.73, 42.01], [0.74, 1.16, 40.8], [-0.17, 2.73, 38.39], [1.65, 2.73, 37.16], [0.74, 1.16, 35.92], [-0.17, 2.74, 33.47], [1.65, 2.73, 32.24], [0.74, 1.16, 31.04]], "largest_force_eV_per_A": 0.024}, "run_times": ["structure search with the learned potential PET-MAD and D3 (42 atoms): 86 s on 16 vCPUs (AMD EPYC).", "r²SCAN+rVV10 potentials and edges of a bulk crystal in our DFT code (3 atoms): 4 s on 16 vCPUs (AMD EPYC).", "HSE06 band edges of a bulk crystal in our DFT code (3 atoms): 5 s on 16 vCPUs (AMD EPYC).", "r²SCAN+rVV10 relaxation of a slab in our DFT code, 3 runs (15 to 42 atoms): 14 to 128 s each on 16 vCPUs (Intel Xeon).", "r²SCAN+rVV10 single point of a slab in our DFT code, 3 runs (15 to 42 atoms): 14 to 120 s each on 16 vCPUs (AMD EPYC, Intel Xeon)."]}